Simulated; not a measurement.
{"series": "Mo clusters on bare β-Si₃N₄(0001)", "what_changes": "the number of atoms", "about": "These values are gathered from the members' own records, and the series may have further members that aren't given here. A pair of members is compared in the methods that have both. The methods disagree on it if two put it in opposite orders, each by more than any stated margin, and it's otherwise too close to tell if one is within that margin. Signs are counted likewise. A percentage is null where the mean size is within the margin. Agreement between methods doesn't show that they're right.", "quantities": [{"quantity": "heaped less flat, for the whole cluster (positive if flat is lower), in eV", "methods_and_checks": ["Slab DFT in our DFT code, on the lowest flat and heaped clusters that a search with learned potentials and DFT found. Each semilocal method relaxed those, and any hybrid's or VASP's values are single points. A positive binding is a gain. One that breaks or much stretches a bond of the slab counts as reacted, and is used only where no other was found, or where most clusters react. A cluster is heaped if an atom sits on top of others, or stands over 1.2 Å above one and clearly further from the slab, so an upright one counts. Any other is called flat, and can be tilted, puckered or even three-dimensional. Either may be a saddle. This method missed our own marks against measurements. In r²SCAN+rVV10, dimers' binding on metals had a median error of 47% (0.09 eV; always guessing the measured median gives 34%), too strong in 6 of 14, with the right sign in 10 of 11 changes over 0.1 eV. Lone atoms' binding, nearly all on metals, had a median error of 26% (0.53 eV; always guessing the measured median gives 15%), too strong in 21 of 26, with the right sign in 48 of 62 changes over 0.1 eV. Whether the flat cluster of six is the lower gave the observed wetting in 50 of 59 pairs, and wrongly said 'wets' in 9 and 'does not wet' in 0, while guessing that metals alone are wetted gets 50. No nitride, silica or passivated face was among these. The search can miss a form's lowest cluster, and the slab, its mesh or a sheet's cell can be too small. A search of twice the effort from another seed, on 25 random pairs whose surface mostly stays intact, ended over 0.1 eV lower for 8 of 129 structures and as much higher for 1 (by at most 1.2 eV, or 11% of that one's binding against free atoms). It found 6 forms that the first hadn't, and missed 3. With a denser mesh (and a metal one layer thicker) or a wider sheet, the binding per atom of 12 clusters of four against free atoms moved by at most 0.09 eV (2%). Heaped less flat moved by at most 0.11 eV (10% of its mean size), but for one case whose new search missed the lowest heap, by 2.0 eV."], "members": [{"member": "2 atoms", "note": "Its flat form's atoms differ in height by 1.4 Å, so that form isn't a level layer. Its heaped form reaches 1.2 Å deeper than the flat one, into the surface or a hollow of it, and so isn't a mound on top. Its own record lists doubts.", "r²SCAN+rVV10": -0.25, "PBEsol": -0.62, "rev-vdW-DF2": -0.53, "HSE06+D3(BJ)": -0.34}, {"member": "3 atoms", "note": "Its heaped form reaches 1.7 Å deeper than the flat one, into the surface or a hollow of it, and so isn't a mound on top. Its own record lists doubts.", "r²SCAN+rVV10": 0.69, "PBEsol": 0.38, "rev-vdW-DF2": 0.43}, {"member": "4 atoms", "note": "Its flat form's atoms differ in height by 0.8 Å, so that form isn't a level layer. Its heaped form reaches 1.4 Å deeper than the flat one, into the surface or a hollow of it, and so isn't a mound on top. Its own record lists doubts.", "r²SCAN+rVV10": -0.23, "PBEsol": -1.19, "rev-vdW-DF2": -0.83, "HSE06+D3(BJ)": -0.1}, {"member": "5 atoms", "note": "Its flat form's atoms differ in height by 1.0 Å, so that form isn't a level layer. Its own record lists doubts.", "r²SCAN+rVV10": 0.79, "PBEsol": -0.64, "rev-vdW-DF2": -0.52}, {"member": "6 atoms", "note": "Its flat form's atoms differ in height by 0.9 Å, so that form isn't a level layer. Its heaped form reaches 1.3 Å deeper than the flat one, into the surface or a hollow of it, and so isn't a mound on top. Its own record lists doubts.", "r²SCAN+rVV10": 0.64, "HSE06+D3(BJ)": 0.79}], "agreement": {"margin": 0.05, "all methods": {"on_each_member's_sign": {"agree": 4, "disagree": 1}, "on_each_pair's_order": {"agree": 5, "disagree": 2, "too_close_to_tell": 1}}, "PBEsol against r²SCAN+rVV10": {"on_each_member's_sign": {"agree": 3, "disagree": 1}, "on_each_pair's_order": {"agree": 3, "disagree": 1, "too_close_to_tell": 2}, "mean_difference": -0.768, "mean_absolute_difference_as_percent_of_the_mean_size": 156.6, "mean_absolute_difference_in_changes_between_members_as_percent_of_their_mean_size": 97.8}, "rev-vdW-DF2 against r²SCAN+rVV10": {"on_each_member's_sign": {"agree": 3, "disagree": 1}, "on_each_pair's_order": {"agree": 3, "disagree": 1, "too_close_to_tell": 2}, "mean_difference": -0.613, "mean_absolute_difference_as_percent_of_the_mean_size": 125.0, "mean_absolute_difference_in_changes_between_members_as_percent_of_their_mean_size": 85.9}, "HSE06+D3(BJ) against r²SCAN+rVV10": {"on_each_member's_sign": {"agree": 3, "disagree": 0}, "on_each_pair's_order": {"agree": 2, "disagree": 0, "too_close_to_tell": 1}, "mean_difference": 0.0633, "mean_absolute_difference_as_percent_of_the_mean_size": 33.0, "mean_absolute_difference_in_changes_between_members_as_percent_of_their_mean_size": 27.0}}}, {"quantity": "binding of the last atom, against a lone adatom, in eV", "methods_and_checks": ["Slab DFT in our DFT code, on the lowest flat and heaped clusters that a search with learned potentials and DFT found. Each semilocal method relaxed those, and any hybrid's or VASP's values are single points. A positive binding is a gain. One that breaks or much stretches a bond of the slab counts as reacted, and is used only where no other was found, or where most clusters react. A cluster is heaped if an atom sits on top of others, or stands over 1.2 Å above one and clearly further from the slab, so an upright one counts. Any other is called flat, and can be tilted, puckered or even three-dimensional. Either may be a saddle. This method missed our own marks against measurements. In r²SCAN+rVV10, dimers' binding on metals had a median error of 47% (0.09 eV; always guessing the measured median gives 34%), too strong in 6 of 14, with the right sign in 10 of 11 changes over 0.1 eV. Lone atoms' binding, nearly all on metals, had a median error of 26% (0.53 eV; always guessing the measured median gives 15%), too strong in 21 of 26, with the right sign in 48 of 62 changes over 0.1 eV. Whether the flat cluster of six is the lower gave the observed wetting in 50 of 59 pairs, and wrongly said 'wets' in 9 and 'does not wet' in 0, while guessing that metals alone are wetted gets 50. No nitride, silica or passivated face was among these. The search can miss a form's lowest cluster, and the slab, its mesh or a sheet's cell can be too small. A search of twice the effort from another seed, on 25 random pairs whose surface mostly stays intact, ended over 0.1 eV lower for 8 of 129 structures and as much higher for 1 (by at most 1.2 eV, or 11% of that one's binding against free atoms). It found 6 forms that the first hadn't, and missed 3. With a denser mesh (and a metal one layer thicker) or a wider sheet, the binding per atom of 12 clusters of four against free atoms moved by at most 0.09 eV (2%). Heaped less flat moved by at most 0.11 eV (10% of its mean size), but for one case whose new search missed the lowest heap, by 2.0 eV."], "members": [{"member": "2 atoms", "note": "Its flat form's atoms differ in height by 1.4 Å, so that form isn't a level layer. Its heaped form reaches 1.2 Å deeper than the flat one, into the surface or a hollow of it, and so isn't a mound on top. Its own record lists doubts.", "r²SCAN+rVV10": 0.14, "PBEsol": 1.02, "rev-vdW-DF2": 0.9, "HSE06+D3(BJ)": -0.11}, {"member": "5 atoms", "note": "Its flat form's atoms differ in height by 1.0 Å, so that form isn't a level layer. Its own record lists doubts.", "r²SCAN+rVV10": -0.46, "PBEsol": -0.9, "rev-vdW-DF2": -0.73}, {"member": "6 atoms", "note": "Its flat form's atoms differ in height by 0.9 Å, so that form isn't a level layer. Its heaped form reaches 1.3 Å deeper than the flat one, into the surface or a hollow of it, and so isn't a mound on top. Its own record lists doubts.", "r²SCAN+rVV10": -0.32, "PBEsol": -0.17, "rev-vdW-DF2": -0.04}], "agreement": {"margin": 0.05, "all methods": {"on_each_member's_sign": {"agree": 1, "disagree": 1, "too_close_to_tell": 1}, "on_each_pair's_order": {"agree": 3, "disagree": 0}}, "PBEsol against r²SCAN+rVV10": {"on_each_member's_sign": {"agree": 3, "disagree": 0}, "on_each_pair's_order": {"agree": 3, "disagree": 0}, "mean_difference": 0.197, "mean_absolute_difference_as_percent_of_the_mean_size": 159.8, "mean_absolute_difference_in_changes_between_members_as_percent_of_their_mean_size": 220.0}, "rev-vdW-DF2 against r²SCAN+rVV10": {"on_each_member's_sign": {"agree": 2, "disagree": 0, "too_close_to_tell": 1}, "on_each_pair's_order": {"agree": 3, "disagree": 0}, "mean_difference": 0.257, "mean_absolute_difference_as_percent_of_the_mean_size": 142.4, "mean_absolute_difference_in_changes_between_members_as_percent_of_their_mean_size": 171.7}}}, {"quantity": "energy per atom over the bulk metal, in eV", "methods_and_checks": ["Slab DFT in our DFT code, on the lowest flat and heaped clusters that a search with learned potentials and DFT found. Each semilocal method relaxed those, and any hybrid's or VASP's values are single points. A positive binding is a gain. One that breaks or much stretches a bond of the slab counts as reacted, and is used only where no other was found, or where most clusters react. A cluster is heaped if an atom sits on top of others, or stands over 1.2 Å above one and clearly further from the slab, so an upright one counts. Any other is called flat, and can be tilted, puckered or even three-dimensional. Either may be a saddle. This method missed our own marks against measurements. In r²SCAN+rVV10, dimers' binding on metals had a median error of 47% (0.09 eV; always guessing the measured median gives 34%), too strong in 6 of 14, with the right sign in 10 of 11 changes over 0.1 eV. Lone atoms' binding, nearly all on metals, had a median error of 26% (0.53 eV; always guessing the measured median gives 15%), too strong in 21 of 26, with the right sign in 48 of 62 changes over 0.1 eV. Whether the flat cluster of six is the lower gave the observed wetting in 50 of 59 pairs, and wrongly said 'wets' in 9 and 'does not wet' in 0, while guessing that metals alone are wetted gets 50. No nitride, silica or passivated face was among these. The search can miss a form's lowest cluster, and the slab, its mesh or a sheet's cell can be too small. A search of twice the effort from another seed, on 25 random pairs whose surface mostly stays intact, ended over 0.1 eV lower for 8 of 129 structures and as much higher for 1 (by at most 1.2 eV, or 11% of that one's binding against free atoms). It found 6 forms that the first hadn't, and missed 3. With a denser mesh (and a metal one layer thicker) or a wider sheet, the binding per atom of 12 clusters of four against free atoms moved by at most 0.09 eV (2%). Heaped less flat moved by at most 0.11 eV (10% of its mean size), but for one case whose new search missed the lowest heap, by 2.0 eV."], "members": [{"member": "2 atoms", "note": "Its flat form's atoms differ in height by 1.4 Å, so that form isn't a level layer. Its heaped form reaches 1.2 Å deeper than the flat one, into the surface or a hollow of it, and so isn't a mound on top. Its own record lists doubts.", "r²SCAN+rVV10": 0.81, "PBEsol": 0.6, "rev-vdW-DF2": 0.61}, {"member": "3 atoms", "note": "Its heaped form reaches 1.7 Å deeper than the flat one, into the surface or a hollow of it, and so isn't a mound on top. Its own record lists doubts.", "r²SCAN+rVV10": 0.84, "PBEsol": 0.91, "rev-vdW-DF2": 0.85}, {"member": "4 atoms", "note": "Its flat form's atoms differ in height by 0.8 Å, so that form isn't a level layer. Its heaped form reaches 1.4 Å deeper than the flat one, into the surface or a hollow of it, and so isn't a mound on top. Its own record lists doubts.", "r²SCAN+rVV10": 0.99, "PBEsol": 0.93, "rev-vdW-DF2": 0.92}, {"member": "5 atoms", "note": "Its flat form's atoms differ in height by 1.0 Å, so that form isn't a level layer. Its own record lists doubts.", "r²SCAN+rVV10": 1.06, "PBEsol": 1.14, "rev-vdW-DF2": 1.1}, {"member": "6 atoms", "note": "Its flat form's atoms differ in height by 0.9 Å, so that form isn't a level layer. Its heaped form reaches 1.3 Å deeper than the flat one, into the surface or a hollow of it, and so isn't a mound on top. Its own record lists doubts.", "r²SCAN+rVV10": 1.08, "PBEsol": 1.16, "rev-vdW-DF2": 1.1}], "agreement": {"margin": 0.04, "all methods": {"on_each_member's_sign": {"agree": 5, "disagree": 0}, "on_each_pair's_order": {"agree": 7, "disagree": 0, "too_close_to_tell": 3}}, "PBEsol against r²SCAN+rVV10": {"on_each_member's_sign": {"agree": 5, "disagree": 0}, "on_each_pair's_order": {"agree": 7, "disagree": 0, "too_close_to_tell": 3}, "mean_difference": -0.008, "mean_absolute_difference_as_percent_of_the_mean_size": 10.5, "mean_absolute_difference_in_changes_between_members_as_percent_of_their_mean_size": 94.7}, "rev-vdW-DF2 against r²SCAN+rVV10": {"on_each_member's_sign": {"agree": 5, "disagree": 0}, "on_each_pair's_order": {"agree": 8, "disagree": 0, "too_close_to_tell": 2}, "mean_difference": -0.04, "mean_absolute_difference_as_percent_of_the_mean_size": 7.1, "mean_absolute_difference_in_changes_between_members_as_percent_of_their_mean_size": 75.0}}}]}